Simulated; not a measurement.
{"series": "Reactions at a model of a silazane ring of two Si (silicon nitride, as cyclo[NHSiH2NHSiH2]), at its H–cyclo[NSiH2NHSiH2]: oxidative addition", "what_changes": "the molecule", "about": "These values are gathered from the members' own records, and the series may have further members that aren't given here. A pair of members is compared in the methods that have both. The methods disagree on it if two put it in opposite orders, each by more than any stated margin, and it's otherwise too close to tell if one is within that margin. Signs are counted likewise. A percentage is null where the mean size is within the margin. Agreement between methods doesn't show that they're right.", "quantities": [{"quantity": "the reaction's enthalpy at 298 K, in kJ/mol", "methods_and_checks": ["Single points in def2-TZVPD in PySCF, on ωB97X-D3(BJ) structures (or in a few cases ωB97X-V's) that the learned potential OrbMol-v2 proposed, with harmonic thermal terms. Each is one reaction of free molecules in the gas, which was listed by rule, and the pair may react faster in another way. Against measurements on small molecules, ωB97M-V missed three of our five marks. Its reaction enthalpies are off by 7 kJ/mol on average (8%) in 27 cases with no transition metal, which passed, and by 20 (24%) in 14 with one, which missed. Its 16 rates of abstraction are off threefold on average, which passed. Its 12 other rates are off twentyfold, and their changes between like cases by 106%, which missed. The worst are its only two of transition metals: Ti(NMe2)4 with NH3 is ten million times too slow, for no known reason, and Fe(CO)4 with H2, which changes spin, 20,000 times too fast. Its 20 activation energies are off by 7 kJ/mol (42%), which missed. In that order CCSD(T), which lacks that Ti case, is off by 6%, 16%, elevenfold, eightfold and 21%. Four more cases have no calculated rate. Nearly all the rates are of silanes and germanes, and none is of Mo, W, Ru, Rh or Ir, nor of an exchange between centres, a silylation, an addition to an oxo or a transfer of O. The second reactant is a small molecule that stands for one site of a surface, and its other groups only cap the bonds that would go on into the solid. It's free in the gas, so it lacks the solid's stiffness, crowding and neighbouring sites, and a cap that bends round and binds can set a value or a trend. Each molecule is taken as a monomer, though some dimerise, as many of Al's do. No site's model was checked against a measurement on a surface. So a small difference between two sites may be chance."], "members": [{"member": "CoCp(CO) + cyclo[NHSiH2NHSiH2] → CoH(cyclo[NSiH2NHSiH2])Cp(CO) (Cp is cyclopentadienyl, C5H5) (CoCp(CO) as a triplet)", "note": "CoCp(CO) is a fragment of the precursor CoCp(CO)2, and the cost of making it is left out. Its own record has doubts.", "ωB97M-V": 42.0, "PW6B95-D3(BJ)": 52.1, "PBE0-D3(BJ)": 47.9, "r²SCAN-D4": -5.7}, {"member": "Mo(CO)5 + cyclo[NHSiH2NHSiH2] → MoH(cyclo[NSiH2NHSiH2])(CO)5", "note": "Mo(CO)5 is a fragment of the precursor Mo(CO)6, and the cost of making it is left out. Its own record has doubts.", "ωB97M-V": 11.9, "PW6B95-D3(BJ)": 32.7, "PBE0-D3(BJ)": 29.4, "r²SCAN-D4": 28.7}, {"member": "Mo(MeCp)(CO)(NO) + cyclo[NHSiH2NHSiH2] → MoH(cyclo[NSiH2NHSiH2])(MeCp)(CO)(NO) (MeCp is methylcyclopentadienyl, C6H7)", "note": "Mo(MeCp)(CO)(NO) is a fragment of the precursor Mo(MeCp)(CO)2(NO), and the cost of making it is left out. Its own record has doubts.", "ωB97M-V": -84.4, "PW6B95-D3(BJ)": -79.7, "PBE0-D3(BJ)": -85.6, "r²SCAN-D4": -92.9}, {"member": "Mo(cyclo[CH2CHCHCHCHCHCH])(CO)2 + cyclo[NHSiH2NHSiH2] → MoH(cyclo[CH2CHCHCHCHCHCH])(cyclo[NSiH2NHSiH2])(CO)2", "note": "Mo(cyclo[CH2CHCHCHCHCHCH])(CO)2 is a fragment of the precursor Mo(cyclo[CH2CHCHCHCHCHCH])(CO)3, and the cost of making it is left out. Its own record has doubts.", "ωB97M-V": -57.2, "PW6B95-D3(BJ)": -47.2, "PBE0-D3(BJ)": -46.5, "r²SCAN-D4": -50.1}, {"member": "MoCp2 + cyclo[NHSiH2NHSiH2] → MoH(cyclo[NSiH2NHSiH2])Cp2 (Cp is cyclopentadienyl, C5H5) (MoCp2 as a triplet)", "note": "MoCp2 is a fragment of the precursor MoH2Cp2, and the cost of making it is left out. Its own record has doubts.", "ωB97M-V": -79.0, "PW6B95-D3(BJ)": -91.7, "PBE0-D3(BJ)": -88.0, "r²SCAN-D4": -100.7}, {"member": "Ru(C2H5)Cp(CO) + cyclo[NHSiH2NHSiH2] → RuH(cyclo[NSiH2NHSiH2])(C2H5)Cp(CO) (Cp is cyclopentadienyl, C5H5)", "note": "Ru(C2H5)Cp(CO) is a fragment of the precursor Ru(C2H5)Cp(CO)2, and the cost of making it is left out. Its own record has doubts.", "ωB97M-V": 51.0, "PW6B95-D3(BJ)": 55.5, "PBE0-D3(BJ)": 48.6, "r²SCAN-D4": 34.0}, {"member": "Ru(acac)2(CO) + cyclo[NHSiH2NHSiH2] → RuH(cyclo[NSiH2NHSiH2])(acac)2(CO) (acac is acetylacetonate, C5H7O2)", "note": "Ru(acac)2(CO) is a fragment of the precursor Ru(acac)2(CO)2, and the cost of making it is left out. The pair has a bound form at -117 kJ/mol in ωB97M-V, far under both the free reactants and the products. Unless only a cap holds that, the molecule may stay on the site instead, or react in another way. In the product the new H bridges the metal and a ligand's carbon (C–H 1.37 Å, order 0.41), so it's no plain hydride. Its own record has other doubts.", "ωB97M-V": 93.4, "PW6B95-D3(BJ)": 91.0, "PBE0-D3(BJ)": 80.3, "r²SCAN-D4": 49.7}, {"member": "Ru(dmbd)(CO)2 + cyclo[NHSiH2NHSiH2] → RuH(cyclo[NSiH2NHSiH2])(dmbd)(CO)2 (dmbd is 2,3-dimethylbutadiene, C6H10)", "note": "Ru(dmbd)(CO)2 is a fragment of the precursor Ru(dmbd)(CO)3, and the cost of making it is left out. The pair has a bound form at -125 kJ/mol in ωB97M-V, far under both the free reactants and the products. Unless only a cap holds that, the molecule may stay on the site instead, or react in another way. Its own record has other doubts.", "ωB97M-V": -4.3, "PW6B95-D3(BJ)": 7.1, "PBE0-D3(BJ)": 8.9, "r²SCAN-D4": -0.5}], "agreement": {"margin": 4.0, "all methods": {"on_each_member's_sign": {"agree": 6, "disagree": 2}, "on_each_pair's_order": {"agree": 24, "disagree": 3, "too_close_to_tell": 1}}, "PW6B95-D3(BJ) against ωB97M-V": {"on_each_member's_sign": {"agree": 7, "disagree": 1}, "on_each_pair's_order": {"agree": 26, "disagree": 1, "too_close_to_tell": 1}, "mean_difference": 5.8, "mean_absolute_difference_as_percent_of_the_mean_size": 18.1, "mean_absolute_difference_in_changes_between_members_as_percent_of_their_mean_size": 14.7}, "PBE0-D3(BJ) against ωB97M-V": {"on_each_member's_sign": {"agree": 7, "disagree": 1}, "on_each_pair's_order": {"agree": 26, "disagree": 0, "too_close_to_tell": 2}, "mean_difference": 2.7, "mean_absolute_difference_as_percent_of_the_mean_size": 17.2, "mean_absolute_difference_in_changes_between_members_as_percent_of_their_mean_size": 16.8}, "r²SCAN-D4 against ωB97M-V": {"on_each_member's_sign": {"agree": 6, "disagree": 1, "too_close_to_tell": 1}, "on_each_pair's_order": {"agree": 25, "disagree": 3}, "mean_difference": -13.9, "mean_absolute_difference_as_percent_of_the_mean_size": 39.3, "mean_absolute_difference_in_changes_between_members_as_percent_of_their_mean_size": 35.8}}}, {"quantity": "the enthalpy of the fastest path's highest saddle over the free reactants at 298 K, in kJ/mol", "methods_and_checks": ["Single points in def2-TZVPD in PySCF, on ωB97X-D3(BJ) structures (or in a few cases ωB97X-V's) that the learned potential OrbMol-v2 proposed, with harmonic thermal terms. Each is one reaction of free molecules in the gas, which was listed by rule, and the pair may react faster in another way. Against measurements on small molecules, ωB97M-V missed three of our five marks. Its reaction enthalpies are off by 7 kJ/mol on average (8%) in 27 cases with no transition metal, which passed, and by 20 (24%) in 14 with one, which missed. Its 16 rates of abstraction are off threefold on average, which passed. Its 12 other rates are off twentyfold, and their changes between like cases by 106%, which missed. The worst are its only two of transition metals: Ti(NMe2)4 with NH3 is ten million times too slow, for no known reason, and Fe(CO)4 with H2, which changes spin, 20,000 times too fast. Its 20 activation energies are off by 7 kJ/mol (42%), which missed. In that order CCSD(T), which lacks that Ti case, is off by 6%, 16%, elevenfold, eightfold and 21%. Four more cases have no calculated rate. Nearly all the rates are of silanes and germanes, and none is of Mo, W, Ru, Rh or Ir, nor of an exchange between centres, a silylation, an addition to an oxo or a transfer of O. The second reactant is a small molecule that stands for one site of a surface, and its other groups only cap the bonds that would go on into the solid. It's free in the gas, so it lacks the solid's stiffness, crowding and neighbouring sites, and a cap that bends round and binds can set a value or a trend. Each molecule is taken as a monomer, though some dimerise, as many of Al's do. No site's model was checked against a measurement on a surface. So a small difference between two sites may be chance."], "members": [{"member": "CoCp(CO) + cyclo[NHSiH2NHSiH2] → CoH(cyclo[NSiH2NHSiH2])Cp(CO) (Cp is cyclopentadienyl, C5H5) (CoCp(CO) as a triplet)", "note": "CoCp(CO) is a fragment of the precursor CoCp(CO)2, and the cost of making it is left out. Its own record has doubts.", "ωB97M-V": 81.9, "PW6B95-D3(BJ)": 85.8, "PBE0-D3(BJ)": 79.4, "r²SCAN-D4": 24.4}, {"member": "Mo(CO)5 + cyclo[NHSiH2NHSiH2] → MoH(cyclo[NSiH2NHSiH2])(CO)5", "note": "Mo(CO)5 is a fragment of the precursor Mo(CO)6, and the cost of making it is left out. Its own record has doubts.", "ωB97M-V": 80.1, "PW6B95-D3(BJ)": 90.9, "PBE0-D3(BJ)": 84.5, "r²SCAN-D4": 79.8}, {"member": "Mo(MeCp)(CO)(NO) + cyclo[NHSiH2NHSiH2] → MoH(cyclo[NSiH2NHSiH2])(MeCp)(CO)(NO) (MeCp is methylcyclopentadienyl, C6H7)", "note": "Mo(MeCp)(CO)(NO) is a fragment of the precursor Mo(MeCp)(CO)2(NO), and the cost of making it is left out. Its own record has doubts.", "ωB97M-V": -13.4, "PW6B95-D3(BJ)": -17.0, "PBE0-D3(BJ)": -33.1, "r²SCAN-D4": -40.5}, {"member": "Mo(cyclo[CH2CHCHCHCHCHCH])(CO)2 + cyclo[NHSiH2NHSiH2] → MoH(cyclo[CH2CHCHCHCHCHCH])(cyclo[NSiH2NHSiH2])(CO)2", "note": "Mo(cyclo[CH2CHCHCHCHCHCH])(CO)2 is a fragment of the precursor Mo(cyclo[CH2CHCHCHCHCHCH])(CO)3, and the cost of making it is left out. Its own record has doubts.", "ωB97M-V": 8.1, "PW6B95-D3(BJ)": 8.3, "PBE0-D3(BJ)": -4.6, "r²SCAN-D4": -11.7}, {"member": "MoCp2 + cyclo[NHSiH2NHSiH2] → MoH(cyclo[NSiH2NHSiH2])Cp2 (Cp is cyclopentadienyl, C5H5) (MoCp2 as a triplet)", "note": "MoCp2 is a fragment of the precursor MoH2Cp2, and the cost of making it is left out. Its own record has doubts.", "ωB97M-V": 42.7, "PW6B95-D3(BJ)": 21.6, "PBE0-D3(BJ)": 27.6, "r²SCAN-D4": 21.4}, {"member": "Ru(C2H5)Cp(CO) + cyclo[NHSiH2NHSiH2] → RuH(cyclo[NSiH2NHSiH2])(C2H5)Cp(CO) (Cp is cyclopentadienyl, C5H5)", "note": "Ru(C2H5)Cp(CO) is a fragment of the precursor Ru(C2H5)Cp(CO)2, and the cost of making it is left out. Its own record has doubts.", "ωB97M-V": 77.3, "PW6B95-D3(BJ)": 78.7, "PBE0-D3(BJ)": 67.8, "r²SCAN-D4": 54.4}, {"member": "Ru(acac)2(CO) + cyclo[NHSiH2NHSiH2] → RuH(cyclo[NSiH2NHSiH2])(acac)2(CO) (acac is acetylacetonate, C5H7O2)", "note": "Ru(acac)2(CO) is a fragment of the precursor Ru(acac)2(CO)2, and the cost of making it is left out. Its own record has doubts.", "ωB97M-V": 185.3, "PW6B95-D3(BJ)": 188.5, "PBE0-D3(BJ)": 186.8, "r²SCAN-D4": 154.0}, {"member": "Ru(chd)(CO)2 + cyclo[NHSiH2NHSiH2] → RuH(cyclo[NSiH2NHSiH2])(chd)(CO)2 (chd is 1,3-cyclohexadiene, C6H8)", "note": "Ru(chd)(CO)2 is a fragment of the precursor Ru(chd)(CO)3, and the cost of making it is left out. Its own record has doubts.", "ωB97M-V": 62.5, "PW6B95-D3(BJ)": 75.2, "PBE0-D3(BJ)": 65.7, "r²SCAN-D4": 62.5}, {"member": "Ru(dmbd)(CO)2 + cyclo[NHSiH2NHSiH2] → RuH(cyclo[NSiH2NHSiH2])(dmbd)(CO)2 (dmbd is 2,3-dimethylbutadiene, C6H10)", "note": "Ru(dmbd)(CO)2 is a fragment of the precursor Ru(dmbd)(CO)3, and the cost of making it is left out. Its own record has doubts.", "ωB97M-V": 55.8, "PW6B95-D3(BJ)": 68.2, "PBE0-D3(BJ)": 59.9, "r²SCAN-D4": 56.7}], "agreement": {"margin": 4.0, "all methods": {"on_each_member's_sign": {"agree": 8, "disagree": 1}, "on_each_pair's_order": {"agree": 28, "disagree": 4, "too_close_to_tell": 4}}, "PW6B95-D3(BJ) against ωB97M-V": {"on_each_member's_sign": {"agree": 9, "disagree": 0}, "on_each_pair's_order": {"agree": 33, "disagree": 0, "too_close_to_tell": 3}, "mean_difference": 2.21, "mean_absolute_difference_as_percent_of_the_mean_size": 11.4, "mean_absolute_difference_in_changes_between_members_as_percent_of_their_mean_size": 18.6}, "PBE0-D3(BJ) against ωB97M-V": {"on_each_member's_sign": {"agree": 8, "disagree": 1}, "on_each_pair's_order": {"agree": 33, "disagree": 0, "too_close_to_tell": 3}, "mean_difference": -5.14, "mean_absolute_difference_as_percent_of_the_mean_size": 12.0, "mean_absolute_difference_in_changes_between_members_as_percent_of_their_mean_size": 17.7}, "r²SCAN-D4 against ωB97M-V": {"on_each_member's_sign": {"agree": 8, "disagree": 1}, "on_each_pair's_order": {"agree": 28, "disagree": 4, "too_close_to_tell": 4}, "mean_difference": -19.9, "mean_absolute_difference_as_percent_of_the_mean_size": 29.8, "mean_absolute_difference_in_changes_between_members_as_percent_of_their_mean_size": 34.5}}}]}